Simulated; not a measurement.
{"reaction": "WO2Cl2 + SiH2Cl2 → WO(SiH2ClO)Cl3", "what": "Addition in the gas: the Si–Cl bond of SiH2Cl2 adds across W=O, with Cl going to W.", "about": "One reaction of two uncharged molecules in the gas. The first is a precursor for atomic layer or chemical vapour deposition, a fragment of one or the product of its earlier exchanges, and the other a co-reactant, etchant, by-product or radical that it may meet. Such reactions run where doses overlap, and are only analogues of those on a surface. The reaction was listed by rule, so the same pair may react faster in another way, and its molecules may never have been made. Each is taken as a monomer, though some, such as BH3 and many of Al's, dimerise. Formulas show which atoms are joined, and no multiple bonds.", "method": {"program": "PySCF 2.15.1, in Gaussian basis sets with density fitting. Elements beyond Kr have scalar-relativistic core potentials, and lighter ones no relativity.", "search": "The learned potential OrbMol-v2 searched each molecule's shapes, conformers and spins. It sought the path from random guesses with the bonds half made, and by drawing the free molecules together, and followed each saddle down on both sides. Isomers of one complex are taken to interconvert freely.", "structures": "The lowest few forms of each molecule and the lowest path's saddles were relaxed in ωB97X-D3(BJ), in def2-TZVP with def2-SVP on C and H. So were that path's intermediates, and the reactants' complex and the deepest one where the potential binds them by over 34 kJ/mol, in one whole spin. That functional also gave the harmonic vibrations (by finite differences), the dipoles, the Mayer bond orders and the Hirshfeld charges, whose free atoms are spherical, spin-restricted Hartree–Fock ones.", "energies": "Single points on those structures in def2-TZVPD, with no counterpoise correction. ωB97M-V is the main method, and each molecule has the spin that is lowest in it. Open shells are unrestricted, and so is a singlet saddle, pair's complex or molecule with a partly filled d shell, where ωB97X-D3(BJ) finds that lower. Those states were tested for stability only in that functional, from which the others start. The d⁰ molecules of Cr, Ru and Os were tested too, unless a doubt says otherwise, but are taken as open shells only where all four functionals prefer that by 8 kJ/mol or more, since exact exchange favours it. Other singlet molecules are restricted and untested. r²SCAN has no exact exchange, and usually puts barriers too low. Spin–orbit coupling is left out, but for the levels of free O, OH and halogen atoms, which are from separate first-order PBE0 runs in our DFT code.", "CCSD(T)": "On restricted Hartree–Fock orbitals with a frozen core, in def2-TZVPP, plus MP2's change on going to def2-QZVPP. It isn't extrapolated to a complete basis. Transition metals' outer s and p shells, and the d shells of Ga to Br and In to I, are correlated in these valence bases with no counterpoise correction, which overbinds their saddles and complexes (by up to 26 kJ/mol, or 39%, in a few tests in MP2).", "thermal_terms": "Ideal gases at 1 bar, of rigid rotors with unscaled harmonic vibrations, each in one conformer. The entropy of modes under about 100 cm⁻¹ is damped by Grimme's formula. All the methods share these terms.", "rates": "Transition-state theory from the free reactants over each saddle, with Eckart's tunnelling. That is in series with their meeting, as hard spheres 5 Å across, and with the products' parting, by detailed balance with such a meeting (or for a single product, with its falling apart at kT/h). They're forward rates, in the limit of high pressure, with any complex in a steady state. An error of 10 kJ/mol changes one eightfold at 300 °C. The shared entropies' error can be tenfold too, and isn't in the spread."}, "known_errors": ["Against measurements on small molecules, ωB97M-V missed three of our five marks. Its reaction enthalpies are off by 7 kJ/mol on average (8%) in 27 cases with no transition metal, which passed, and by 20 (24%) in 14 with one, which missed. Its 16 rates of abstraction are off threefold on average, which passed. Its 12 other rates are off twentyfold, and their changes between like cases by 106%, which missed. The worst are its only two of transition metals: Ti(NMe2)4 with NH3 is ten million times too slow, for no known reason, and Fe(CO)4 with H2, which changes spin, 20,000 times too fast. Its 20 activation energies are off by 7 kJ/mol (42%), which missed. In that order CCSD(T), which lacks that Ti case, is off by 6%, 16%, elevenfold, eightfold and 21%. Four more cases have no calculated rate. Nearly all the rates are of silanes and germanes, and none is of Mo, W, Ru, Rh or Ir, nor of an exchange between centres, a silylation, an addition to an oxo or a transfer of O.", "In 47 random cases with a rate, most of them small, a separate search from other random starts gave one over ten times higher in 1 (2%), by 300,000 times, and over ten times lower in 2.", "DFT refines only the potential's lowest saddle for a stage, unless that fails. "], "molecules": {"WO2Cl2": {"spin": "singlet", "charges_e": ["W +0.78"], "dipole_D": 1.84, "symmetry_number": 2}, "SiH2Cl2": {"spin": "singlet", "reacting_bonds": ["Si–Cl 2.04 Å, order 1.18"], "charges_e": ["Si +0.35"], "dipole_D": 1.23, "symmetry_number": 2}, "WO(SiH2ClO)Cl3": {"spin": "singlet", "reacting_bonds": ["W–Cl 2.30 Å, order 1.07", "Si–O 1.65 Å, order 1.07"], "charges_e": ["W +0.72", "Si +0.43"], "dipole_D": 3.17, "symmetry_number": 1}}, "the_parted_bond_in_the_product": "Si–Cl 3.66 Å, order 0.00", "reaction_enthalpy_at_298_K_kJ_mol": {"ωB97M-V": -60.6, "PW6B95-D3(BJ)": -65.9, "PBE0-D3(BJ)": -60.8, "r²SCAN-D4": -63.5, "CCSD(T)": -52.3, "range": "13.6 kJ/mol, 22% of their mean size", "signs": "agree"}, "of_which_zero_point_kJ_mol": 4.8, "reaction_entropy_at_298_K_J_mol_K": -174.6, "ωB97M-V_reaction_free_energy_at_1_bar_kJ_mol": {"100 °C": 5.6, "200 °C": 24.2, "300 °C": 42.8, "400 °C": 61.4}, "paths": [{"whole_spin": "singlet", "tries": 192, "path": "The lowest found. A lower one may exist.", "stages": [{"saddle_between": "the reactants' complex and the product, by descents in DFT", "imaginary_mode_cm-1": "150i", "enthalpy_over_the_free_reactants_at_298_K_kJ_mol": {"ωB97M-V": 44.4, "PW6B95-D3(BJ)": 36.2, "PBE0-D3(BJ)": 38.3, "r²SCAN-D4": 38.8, "CCSD(T)": 51.6, "range": "15.4 kJ/mol, 37% of their mean size", "signs": "agree"}, "of_which_zero_point_kJ_mol": 3.6, "entropy_at_298_K_J_mol_K": -179.8, "parting": ["Si–Cl 2.36 Å, order 0.61"], "forming": ["W–Cl 2.48 Å, order 0.60", "Si–O 1.83 Å, order 0.67"], "charge_on_the_first_reactants_atoms_e": 0.01, "structure_Å": "W 0.00 0.00 0.00; Cl 0.80 2.06 0.46; Cl 0.90 -0.93 1.88; O 0.28 0.01 -1.77; O -1.65 0.12 0.24; Cl 0.10 -2.36 -0.74; Si 0.18 -1.42 -2.90; H 1.25 -0.81 -3.71; H -1.23 -1.21 -3.23; Cl 0.51 -3.39 -3.59"}]}], "rates": {"°C": [100, 200, 300, 400], "log10_rate_constant_cm3_per_molecule_and_s": {"ωB97M-V": [-22.1, -20.7, -19.7, -19.0], "PW6B95-D3(BJ)": [-20.9, -19.8, -19.0, -18.4], "PBE0-D3(BJ)": [-21.2, -20.0, -19.2, -18.5], "r²SCAN-D4": [-21.3, -20.1, -19.2, -18.6], "CCSD(T)": [-23.1, -21.5, -20.4, -19.6], "range": [2.2, 1.7, 1.4, 1.2]}, "ωB97M-V_log10_chance_per_collision": [-12.5, -11.1, -10.2, -9.6], "ωB97M-V_limited_at_300_°C_by": "a saddle", "ωB97M-V_tunnelling_factor_at_the_highest_saddle": [1.0, 1.0, 1.0, 1.0]}, "doubts": ["A single product has to lose its energy in collisions, so at a reactor's low pressure the rate can be far lower, or the product may fall apart in another way."], "run_times": ["search over shapes, conformers and spins, with the learned potential OrbMol-v2, 3 runs (5 to 10 atoms): 13 to 47 s each on 4 vCPUs (AMD EPYC, Intel Xeon).", "ωB97X-D3(BJ) relaxations and vibrations, and single points in four functionals, in PySCF (5 atoms): 180 s on 8 vCPUs (AMD EPYC).", "ωB97X-D3(BJ) relaxations and vibrations, and single points in four functionals, in PySCF (5 atoms): 66 s on 4 vCPUs (AMD EPYC).", "ωB97X-D3(BJ) relaxations and vibrations, and single points in four functionals, in PySCF (10 atoms): 1,378 s on 16 vCPUs (AMD EPYC).", "search for a reaction's path, with the learned potential OrbMol-v2, 2 runs (10 atoms): 217 to 219 s each on 16 vCPUs (AMD EPYC, Intel Xeon).", "ωB97X-D3(BJ) saddle search and vibrations, and single points in four functionals, in PySCF (10 atoms): 1,999 s on 16 vCPUs (AMD EPYC).", "CCSD(T) in a triple-zeta basis, and MP2 in that and a quadruple-zeta one, in PySCF, 2 runs (10 atoms): 2,745 to 3,021 s each on 16 vCPUs (AMD EPYC).", "CCSD(T) in a triple-zeta basis, and MP2 in that and a quadruple-zeta one, in PySCF (5 atoms): 248 s on 8 vCPUs (AMD EPYC).", "CCSD(T) in a triple-zeta basis, and MP2 in that and a quadruple-zeta one, in PySCF (5 atoms): 63 s on 4 vCPUs (AMD EPYC)."]}